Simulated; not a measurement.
{"formula": "LaCmCl6", "space_group": "P-6", "property": "effective masses", "method": {"name": "r²SCAN+rVV10 without spin–orbit coupling or phonons, as the bare bands' conductivity masses, averaged over each edge's carriers at 300 K", "program": "The DFT code and BoltzTraP2 26.3.1"}, "notes": ["A carrier's mass is the harmonic mean over directions.", "The distance to the next band is the least at one k-point, among the states within 0.1 eV of the edge.", "The masses are averaged over magnetic domains.", "The moments are held in their order, which a real crystal may have lost at 300 K. Another order, even of nearly the same energy, can halve or double a heavy mass.", "Values are capped at 50 mₑ. A heavier mass is only rough, and the interpolation's noise can make it far too light.", "In reality an actinide's 5f bands are much changed by spin–orbit coupling and by correlation, which are left out, so the figures for any edge that is made of them are only a rough guide.", "The remaining notes are on the crystal's structure and ground state.", "Nearly all the compounds of Cm from which the hull is built are copies of like elements' compounds, so a missing competing phase is likelier than usual.", "The gap of a halide in r²SCAN+rVV10 is typically 25 to 35% too narrow, by our tests.", "With spin–orbit coupling a gap in r²SCAN+rVV10 is usually too narrow, so it needn't be nearer the real one than the gap without.", "r²SCAN+rVV10 can choose the wrong magnetic order, or give one to a crystal that really has none."], "caution": "Some of these results are doubtful; see the notes after them.", "structure": {"cell": {"a": 7.408, "c": 4.284}, "sites": [["La", "1a", 0, 0, 0], ["Cm", "1d", "1/3", "2/3", 0.5], ["Cl", "3j", 0.0569, 0.424, 0], ["Cl", "3k", 0.284, 0.253, 0.5]], "relaxed_in": "r²SCAN+rVV10", "starting_structure": "a guess, made by putting other elements into another crystal's structure, with its cell estimated from like compounds, by learned potentials and a fit to DFT's volumes"}, "values": {"electron_mass_mₑ": "over 50", "electron_masses_by_direction_mₑ": {"in the ab plane": "over 50", "along c": "over 50"}, "electron_density_of_states_mass_mₑ": 42, "effective_density_of_conduction_states_at_300_K_per_cm3": 6.9e+21, "distance_to_the_next_conduction_band_of_its_spin_eV": 0.0, "hole_mass_mₑ": 4.2, "hole_masses_by_direction_mₑ": {"in the ab plane": 5.5, "along c": 2.8}, "hole_density_of_states_mass_mₑ": 7.6, "effective_density_of_valence_states_at_300_K_per_cm3": 5.2e+20, "distance_to_the_next_valence_band_of_its_spin_eV": 0.0}, "ground_state": {"method": "r²SCAN+rVV10", "program": "dft", "energy_above_hull_meV_per_atom": 4, "magnetic_order": "antiferromagnetic"}, "notes_on_the_results": {"notes": ["Electrons: 320 mₑ in the ab plane and 96 along c, with a harmonic mean of 180. Their density-of-states mass, with all bands and valleys, is 42.3 mₑ. At the edge's own wavevector, the next band of its spin lies 0.01 eV higher. Among the states within 0.1 eV of the edge, that vertical distance falls to zero.", "The magnetic cell is twice as large as the crystal's primitive cell. That folds the bands, so the next band can be the same one, brought from another wavevector."], "on_the_method": {"known_error": "We have no test on magnets or on bands as narrow as its electrons' and holes', whose masses depend strongly on the functional, and whose real carriers often hop as small polarons."}}, "run_times": {"this_property": ["r²SCAN+rVV10 single point with band energies, 6 runs (16 atoms, 180 k-points, spin-polarised): from 1.8 min (bands at 45 k-points) to 4.5 min (bands at 285 k-points) on 16 vCPUs (Intel Xeon), summing to 19 min.", "BoltzTraP2, band interpolation and Boltzmann transport (16 atoms, 30 bands, 634 irreducible k-points): 34 s on 4 vCPUs (AMD EPYC).", "Together these used 5.0 vCPU-hours."]}}